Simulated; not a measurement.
{"series": "Pairs of Nb on a site of Hf with a defect between the sites in monoclinic HfO2, at the charge 0", "what_changes": "the partner", "about": "These values are gathered from the members' own records, and the series may have further members that aren't given here. A pair of members is compared in the methods that have both. The methods disagree on it if two put it in opposite orders, each by more than any stated margin, and it's otherwise too close to tell if one is within that margin. Signs are counted likewise. A percentage is null where the mean size is within the margin. Agreement between methods doesn't show that they're right.", "quantities": [{"quantity": "the relaxation volume, in Å³", "methods_and_checks": ["Plane-wave PAW DFT, from supercells' stresses, with each method on its own lattice. Against measurements, and as a share of their mean size, HSE06 missed the volumes of 12 dopants in Si, Ge, GaAs and diamond by 20% on average, the pressure shifts of 16 levels in Si, Ge, GaAs and InP by 19%, and the traceless dipoles of 6 defects in Si and diamond by 26%, with every clear sign right. Most of those levels' shifts are largely the band's own. No other host was checked, and so no oxide or nitride."], "members": [{"member": "an interstitial F", "HSE06": -0.9, "DD-r²SCAN": -0.4, "r²SCAN": 0.2}, {"member": "an interstitial H", "HSE06": -2.1, "DD-r²SCAN": -1.8, "r²SCAN": -1.4}, {"member": "an interstitial N", "HSE06": 3.3, "DD-r²SCAN": 5.0, "r²SCAN": 5.4}], "agreement": {"margin": 0.7, "all methods": {"on_each_member's_sign": {"agree": 2, "disagree": 0, "too_close_to_tell": 1}, "on_each_pair's_order": {"agree": 3, "disagree": 0}}, "DD-r²SCAN against HSE06": {"on_each_member's_sign": {"agree": 2, "disagree": 0, "too_close_to_tell": 1}, "on_each_pair's_order": {"agree": 3, "disagree": 0}, "mean_difference": 0.833, "mean_absolute_difference_as_percent_of_the_mean_size": 39.7, "mean_absolute_difference_in_changes_between_members_as_percent_of_their_mean_size": 25.9}, "r²SCAN against HSE06": {"on_each_member's_sign": {"agree": 2, "disagree": 0, "too_close_to_tell": 1}, "on_each_pair's_order": {"agree": 3, "disagree": 0}, "mean_difference": 1.3, "mean_absolute_difference_as_percent_of_the_mean_size": 61.9, "mean_absolute_difference_in_changes_between_members_as_percent_of_their_mean_size": 25.9}}}]}